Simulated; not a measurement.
{"material": "Ibam SiS₂(100) on Pnma SrCaSi(001)", "family": "junctions of semiconductors and insulators", "design": {"substrate": "SrCaSi", "film": "SiS2", "fit": 1}, "method": "One abrupt interface between two stoichiometric slabs in vacuum, at 0 K, with the film strained to the substrate. Indices are on the axes of each space group's standard setting. Each crystal was relaxed beforehand in r²SCAN+rVV10 in VASP. The learned potential PET-MAD ranked its faces and endings, and with D3 chose the arrangement, and but for magnetic metals and some other magnets set the film's thinning and inner displacements and each slab's far face, which DFT holds as they are. r²SCAN+rVV10 in our DFT code (PAW, 480 eV, dipole correction) relaxed up to 6 Å on each side of the interface, and the same atoms of each slab alone, for up to three pairs of endings. The values are those of the pair with the highest work of separation less the cost of its two cuts, which is the potential's less what the bare slabs gain in DFT. Band edges are those of the unstrained bulk crystals in HSE06, plus any spin–orbit shift from r²SCAN in VASP, lined up by the atoms' potentials in each slab's middle, and followed to the interface along any field there.", "check_against_measurements": {"summary": "The valence offsets were compared with published measurements on 103 pairs, whatever face was measured, and the conduction offsets on 40, many of them derived from measured gaps. They were 0.91 and 0.93 eV off (root mean square). Half of the valence offsets were within 0.38 eV, but 19 missed by over 1 eV, and the worst by 3.9 eV. Sorted afterwards, those with a face that is said to be made neutral by a partly filled plane, or with a warning of a field, did no better than predicting no change, and those with a gap of over 6 eV were about 1.2 eV off. The work and the dipole are unchecked. About a fifth of the library was added after this comparison: most of its magnets, ordered alloys and semimetals, every crystal of over 24 atoms, and those with Pr, Nd or a noble gas.", "properties": {"valence offset": {"bar": "missed, with a mean error in a change of 0.92 eV, against a bar of 0.35 and 1.76 for predicting no change", "least_change_taken_as_resolved": "0.95 eV"}, "conduction offset": {"bar": "missed, with a mean error in a change of 0.70 eV, against a bar of 0.35 and 1.42 for predicting no change", "least_change_taken_as_resolved": "0.95 eV"}}}, "known_limit": "Our DFT code often warns that a k-mesh, which is shifted off Γ, lacks the crystal's symmetry. For 107 bulk crystals with that warning, the HSE06 gaps were within 0.1 eV of VASP's. Its effect on the slabs is untested.", "warnings": ["Nothing tests how far the two crystals would react in time, or whether this interface could be grown. Other faces, endings or oxygen contents can give very different values."], "caution": "Some of these results are doubtful; see the notes after them.", "substrate": {"formula": "SrCaSi", "space_group": "Pnma", "lattice_lengths_A": [8.066, 4.911, 9.105], "face": "(001)", "cells_in_the_ending": 1, "outer_planes_before_relaxing": "Sr, CaSi at 0.8 Å, CaSi at 2.5 Å", "on_the_relaxed_bare_face": "each element's outermost atom lies at a depth of 0.0 Å for Sr, 0.8 Å for Si and 0.8 Å for Ca", "hse06_gap_eV": 0.84, "r2scan_rvv10_gap_without_spin_orbit_coupling_eV": 0.67, "spin_orbit_coupling_included": true, "bare_ionisation_energy_eV": 2.73, "bare_electron_affinity_eV": 1.89}, "film": {"formula": "SiS2", "space_group": "Ibam", "lattice_lengths_A": [5.58, 9.494, 5.525], "face": "(100)", "cells_in_the_ending": 1, "outer_planes_before_relaxing": "S₂, Si₂ at 1.2 Å, S₂ at 2.3 Å, S₂ at 2.8 Å", "on_the_relaxed_bare_face": "each element's outermost atom lies at a depth of 0.0 Å for S and 1.2 Å for Si", "note": "The lattice lengths are the unstrained crystal's, and the bare levels the strained film's.", "hse06_gap_eV": 3.88, "r2scan_rvv10_gap_without_spin_orbit_coupling_eV": 3.13, "spin_orbit_coupling_included": false, "bare_ionisation_energy_eV": 6.9, "bare_electron_affinity_eV": 3.02}, "fit": "3 cells of SiS₂(100) on 4 of SrCaSi(001), with [010] along [1-10], in 158.5 Å² and 246 atoms; the film is strained by +2.9% and −2.1% in the plane and +0.5% along its normal", "values": {"valence_offset_eV": -3.01, "conduction_offset_eV": 0.02, "work_of_separation_J_per_m2": 0.48, "shortest_distance_across_A": 2.25, "interface_dipole_eV": 1.16, "alignment": "between types I and II, as the two conduction edges are nearly level"}, "standard_errors": {}, "definitions": {"valence_offset_eV": "The film's valence edge less the substrate's.", "conduction_offset_eV": "The film's conduction edge less the substrate's.", "work_of_separation_J_per_m2": "The energy to part the interface into two relaxed slabs, with the film still strained.", "shortest_distance_across_A": "The shortest distance between an atom of the substrate and one of the film.", "interface_dipole_eV": "How far joining raises the film's levels against the substrate's, from where a common vacuum level puts them."}, "search": ["the learned potential PET-MAD, with D3's dispersion, relaxed 32 placings, and has a work of separation of 0.46 J/m² for this one", "SrCaSi ends, before relaxing and in one cell of its face, in Sr, CaSi at 0.8 Å, CaSi at 2.5 Å", "SiS₂ ends, before relaxing and in one cell of its face, in S₂, Si₂ at 1.2 Å, S₂ at 2.3 Å, S₂ at 2.8 Å"], "other_endings": [], "bonding": "shortest distance across 2.25 Å (S–Si, the film's atom first); contacts within 1.17 times their covalent radii and 0.7 Å of both atoms' shortest: S–Si 0.6 per nm² at 2.25 Å, S–Ca 0.6 per nm² at 2.86 Å, S–Sr 5.0 per nm² at 2.92–3.36 Å, Si–Ca 0.6 per nm² at 3.09 Å", "structure": {"cell_A": [[4.911, 8.066, 0.0], [-14.733, 8.066, 0.0], [0.0, 0.0, 56.0]], "symbols": "Sr Si Ca Ca Si Sr Sr Si Ca Ca Si Sr Sr Si Ca Ca Si Sr Sr Si Ca Ca Si Sr Sr Si Ca Ca Si Sr Sr Si Ca Ca Si Sr Sr Si Ca Ca Si Sr Sr Si Ca Ca Si Sr Sr Si Ca Ca Si Sr Sr Si Ca Ca Si Sr Sr Si Ca Ca Si Sr Sr Si Ca Ca Si Sr Sr Si Ca Ca Si Sr Sr Si Ca Ca Si Sr Sr Si Ca Ca Si Sr Sr Si Ca Ca Si Sr Sr Si Ca Ca Si Sr Sr Si Ca Ca Si Sr Sr Si Ca Ca Si Sr Sr Si Ca Ca Si Sr S S Si Si S S S S Si Si S S S S Si Si S S S S Si Si S S S S Si Si S S S S Si Si S S S S Si Si S S S S Si Si S S S S Si Si S S S S Si Si S S S S Si Si S S S S Si Si S S S S Si Si S S S S Si Si S S S S Si Si S S S S Si Si S S S S Si Si S S S S Si Si S S S S Si Si S S S S Si Si S S S S Si Si S S", "substrate_atoms": 120, "positions_from_the_learned_potential_A": [[-6.14, 11.8, 6.84], [-8.6, 10.04, 7.65], [-8.6, 15.15, 7.67], [-6.14, 9.2, 9.12], [-11.05, 6.14, 9.27], [-8.59, 12.0, 10.05], [-13.5, 7.95, 11.33], [-6.14, 10.22, 12.0], [-6.14, 13.29, 12.3], [-8.59, 10.91, 13.64], [-8.59, 13.98, 13.94], [-6.14, 8.24, 14.6], [-6.14, 12.27, 15.89], [-8.59, 9.95, 16.56], [-8.59, 14.94, 16.85], [-6.14, 9.26, 18.2], [-11.05, 6.19, 18.49], [-8.59, 11.93, 19.16], [-13.51, 7.89, 20.44], [-6.14, 10.22, 21.11], [-6.14, 13.29, 21.4], [-8.59, 10.91, 22.75], [-8.59, 13.98, 23.04], [-6.1, 8.23, 23.77], [-6.0, 12.25, 25.05], [-8.53, 9.97, 25.7], [-8.59, 15.11, 25.93], [-5.93, 9.28, 27.45], [-11.02, 6.2, 27.46], [-8.61, 12.32, 27.91], [-6.14, 3.73, 6.84], [-3.68, 10.04, 7.65], [-8.6, 7.08, 7.67], [-1.23, 9.2, 9.12], [-6.14, 6.14, 9.27], [-3.68, 12.0, 10.05], [-8.59, 7.95, 11.33], [-1.23, 10.22, 12.0], [-6.14, 5.22, 12.3], [-3.68, 10.91, 13.64], [-8.59, 5.91, 13.94], [-1.23, 8.24, 14.6], [-6.14, 4.21, 15.89], [-3.68, 9.95, 16.56], [-8.59, 6.87, 16.85], [-1.23, 9.26, 18.2], [-6.14, 6.19, 18.49], [-3.68, 11.93, 19.16], [-8.59, 7.89, 20.44], [-1.23, 10.22, 21.11], [-6.14, 5.22, 21.4], [-3.68, 10.91, 22.75], [-8.59, 5.91, 23.04], [-1.28, 8.23, 23.74], [-6.16, 4.11, 25.25], [-3.64, 9.85, 25.56], [-8.52, 6.89, 26.03], [-1.26, 9.09, 27.4], [-6.12, 6.29, 27.71], [-8.65, 6.26, 29.61], [-11.05, 11.8, 6.84], [-13.51, 10.04, 7.65], [1.22, 7.08, 7.67], [-11.05, 9.2, 9.12], [3.68, 6.14, 9.27], [1.23, 3.94, 10.05], [1.23, 7.95, 11.33], [-11.05, 10.22, 12.0], [-11.05, 13.29, 12.3], [1.23, 2.84, 13.64], [1.23, 5.91, 13.94], [-11.05, 8.24, 14.6], [-11.05, 12.27, 15.89], [-13.51, 9.95, 16.56], [1.23, 6.87, 16.85], [-11.05, 9.26, 18.2], [3.68, 6.19, 18.49], [1.23, 3.86, 19.16], [1.23, 7.89, 20.44], [-11.05, 10.22, 21.11], [-11.05, 13.29, 21.4], [1.23, 2.84, 22.75], [1.23, 5.91, 23.04], [-10.98, 8.17, 23.72], [-11.07, 12.26, 24.91], [1.18, 1.97, 25.77], [1.15, 6.9, 25.88], [-11.02, 9.13, 27.3], [3.65, 6.19, 27.16], [1.26, 4.27, 28.12], [-1.23, 3.73, 6.84], [1.23, 10.04, 7.65], [-3.69, 7.08, 7.67], [-1.23, 1.13, 9.12], [-1.23, 6.14, 9.27], [-3.68, 3.94, 10.05], [-3.68, 7.95, 11.33], [-1.23, 2.15, 12.0], [-1.23, 5.22, 12.3], [-3.68, 2.84, 13.64], [-3.68, 5.91, 13.94], [3.68, 8.24, 14.6], [-1.23, 4.21, 15.89], [1.23, 9.95, 16.56], [-3.68, 6.87, 16.85], [-1.23, 1.19, 18.2], [-1.23, 6.19, 18.49], [-3.68, 3.86, 19.16], [-3.68, 7.89, 20.44], [-1.23, 2.15, 21.11], [-1.23, 5.22, 21.4], [-3.68, 2.84, 22.75], [-3.68, 5.91, 23.04], [3.65, 8.19, 23.77], [-1.34, 4.11, 25.08], [1.14, 9.92, 25.63], [-3.7, 6.83, 25.99], [-1.44, 1.06, 27.41], [-1.23, 6.06, 27.48], [-3.67, 5.08, 29.16], [-5.19, 9.61, 49.16], [-1.64, 10.24, 49.16], [-3.42, 9.92, 48.0], [-5.87, 11.26, 48.0], [-4.1, 11.59, 46.85], [-2.74, 8.24, 46.86], [-5.18, 4.26, 46.27], [-6.56, 7.55, 46.28], [-8.32, 7.25, 45.11], [-5.87, 5.9, 45.1], [-4.1, 6.22, 43.94], [-7.64, 5.59, 43.94], [-5.21, 9.63, 43.45], [-1.68, 10.24, 43.45], [-3.44, 9.94, 42.29], [-5.9, 11.28, 42.28], [-4.13, 11.59, 41.12], [-2.76, 8.29, 41.12], [-5.21, 4.26, 40.65], [-6.59, 7.56, 40.65], [-8.35, 7.25, 39.49], [-5.9, 5.91, 39.48], [-4.13, 6.22, 38.32], [-7.67, 5.6, 38.32], [-5.21, 9.63, 37.85], [-1.68, 10.24, 37.85], [-3.44, 9.94, 36.69], [-5.9, 11.28, 36.68], [-4.13, 11.59, 35.52], [-2.76, 8.29, 35.52], [-5.18, 4.23, 34.97], [-6.48, 7.57, 34.81], [-8.34, 7.16, 33.84], [-5.84, 5.83, 33.75], [-4.1, 6.03, 32.48], [-7.67, 5.47, 32.63], [-4.73, 9.65, 32.4], [-1.23, 10.48, 31.86], [-3.11, 9.87, 31.03], [-5.57, 11.17, 31.18], [-4.06, 11.25, 29.63], [-7.51, 10.76, 30.34], [-10.1, 12.29, 49.16], [-6.56, 12.93, 49.16], [-8.33, 12.61, 48.0], [-10.78, 13.95, 48.0], [-9.01, 14.27, 46.85], [-7.65, 10.93, 46.86], [-10.09, 6.94, 46.27], [-11.47, 10.24, 46.28], [-13.24, 9.94, 45.11], [-10.78, 8.59, 45.1], [-9.01, 8.91, 43.94], [-12.55, 8.28, 43.94], [-10.12, 12.32, 43.45], [-6.59, 12.93, 43.45], [-8.35, 12.63, 42.29], [-10.81, 13.97, 42.28], [-9.04, 14.28, 41.12], [-7.67, 10.98, 41.12], [-10.12, 6.95, 40.65], [-11.5, 10.24, 40.65], [-13.26, 9.94, 39.49], [-10.81, 8.6, 39.48], [-9.04, 8.9, 38.32], [-12.58, 8.29, 38.32], [-10.12, 12.32, 37.85], [-6.59, 12.93, 37.85], [-8.35, 12.63, 36.69], [-10.81, 13.97, 36.68], [-9.04, 14.28, 35.52], [-7.67, 10.98, 35.52], [-10.01, 6.9, 35.11], [-11.44, 10.2, 35.01], [-13.27, 9.82, 33.95], [-10.81, 8.49, 33.91], [-9.12, 8.69, 32.56], [-12.59, 8.13, 32.8], [-9.68, 12.3, 32.72], [-6.04, 13.0, 32.21], [-8.02, 12.61, 31.44], [-10.45, 13.92, 31.55], [-8.79, 14.18, 30.21], [2.42, 5.29, 30.7], [-0.27, 6.92, 49.16], [3.27, 7.55, 49.16], [1.49, 7.23, 48.0], [-0.96, 8.57, 48.0], [0.81, 8.9, 46.85], [2.17, 5.55, 46.86], [-0.27, 1.57, 46.27], [-1.65, 4.86, 46.28], [-3.41, 4.56, 45.11], [-0.96, 3.21, 45.1], [0.81, 3.53, 43.94], [-2.73, 2.91, 43.94], [-0.3, 6.95, 43.45], [3.24, 7.56, 43.45], [1.47, 7.25, 42.29], [-0.99, 8.6, 42.28], [0.78, 8.9, 41.12], [2.15, 5.6, 41.12], [-0.3, 1.57, 40.65], [-1.68, 4.87, 40.65], [-3.44, 4.56, 39.49], [-0.99, 3.22, 39.48], [0.78, 3.53, 38.32], [-2.76, 2.91, 38.32], [-0.3, 6.95, 37.85], [3.24, 7.56, 37.85], [1.47, 7.25, 36.69], [-0.99, 8.6, 36.68], [0.78, 8.9, 35.52], [2.15, 5.6, 35.52], [-0.27, 1.55, 35.18], [-1.64, 4.85, 34.92], [-3.4, 4.45, 33.81], [-0.97, 3.1, 33.9], [0.75, 3.29, 32.65], [-2.74, 2.76, 32.68], [-0.01, 7.11, 32.49], [3.63, 7.71, 32.4], [1.81, 7.21, 31.38], [-0.6, 8.58, 31.07], [1.19, 8.64, 29.86], [-2.41, 8.12, 29.95]], "relaxed_positions_A": [[-6.14, 11.8, 6.84], [-8.6, 10.04, 7.65], [-8.6, 15.15, 7.67], [-6.14, 9.2, 9.12], [-11.05, 6.14, 9.27], [-8.59, 12.0, 10.05], [-13.5, 7.95, 11.33], [-6.14, 10.22, 12.0], [-6.14, 13.29, 12.3], [-8.59, 10.91, 13.64], [-8.59, 13.98, 13.94], [-6.14, 8.24, 14.6], [-6.14, 12.27, 15.89], [-8.59, 9.95, 16.56], [-8.59, 14.94, 16.85], [-6.14, 9.26, 18.2], [-11.05, 6.19, 18.49], [-8.59, 11.93, 19.16], [-13.51, 7.89, 20.44], [-6.14, 10.22, 21.11], [-6.14, 13.29, 21.4], [-8.59, 10.91, 22.75], [-8.59, 13.98, 23.04], [-6.08, 8.23, 23.76], [-5.96, 12.26, 25.02], [-8.43, 10.08, 25.71], [-8.58, 15.12, 25.95], [-5.78, 9.19, 27.48], [-10.97, 6.43, 27.22], [-8.28, 12.32, 28.05], [-6.14, 3.73, 6.84], [-3.68, 10.04, 7.65], [-8.6, 7.08, 7.67], [-1.23, 9.2, 9.12], [-6.14, 6.14, 9.27], [-3.68, 12.0, 10.05], [-8.59, 7.95, 11.33], [-1.23, 10.22, 12.0], [-6.14, 5.22, 12.3], [-3.68, 10.91, 13.64], [-8.59, 5.91, 13.94], [-1.23, 8.24, 14.6], [-6.14, 4.21, 15.89], [-3.68, 9.95, 16.56], [-8.59, 6.87, 16.85], [-1.23, 9.26, 18.2], [-6.14, 6.19, 18.49], [-3.68, 11.93, 19.16], [-8.59, 7.89, 20.44], [-1.23, 10.22, 21.11], [-6.14, 5.22, 21.4], [-3.68, 10.91, 22.75], [-8.59, 5.91, 23.04], [-1.23, 8.24, 23.7], [-6.22, 4.09, 25.14], [-3.6, 9.72, 25.45], [-8.47, 7.03, 25.93], [-1.42, 9.07, 27.45], [-6.09, 6.27, 27.36], [-8.23, 5.67, 29.46], [-11.05, 11.8, 6.84], [-13.51, 10.04, 7.65], [1.22, 7.08, 7.67], [-11.05, 9.2, 9.12], [3.68, 6.14, 9.27], [1.23, 3.94, 10.05], [1.23, 7.95, 11.33], [-11.05, 10.22, 12.0], [-11.05, 13.29, 12.3], [1.23, 2.84, 13.64], [1.23, 5.91, 13.94], [-11.05, 8.24, 14.6], [-11.05, 12.27, 15.89], [-13.51, 9.95, 16.56], [1.23, 6.87, 16.85], [-11.05, 9.26, 18.2], [3.68, 6.19, 18.49], [1.23, 3.86, 19.16], [1.23, 7.89, 20.44], [-11.05, 10.22, 21.11], [-11.05, 13.29, 21.4], [1.23, 2.84, 22.75], [1.23, 5.91, 23.04], [-11.01, 8.18, 23.75], [-10.98, 12.27, 24.93], [1.21, 2.01, 25.79], [1.19, 6.91, 25.96], [-10.88, 9.27, 27.34], [3.72, 6.14, 27.26], [1.41, 4.17, 28.17], [-1.23, 3.73, 6.84], [1.23, 10.04, 7.65], [-3.69, 7.08, 7.67], [-1.23, 1.13, 9.12], [-1.23, 6.14, 9.27], [-3.68, 3.94, 10.05], [-3.68, 7.95, 11.33], [-1.23, 2.15, 12.0], [-1.23, 5.22, 12.3], [-3.68, 2.84, 13.64], [-3.68, 5.91, 13.94], [3.68, 8.24, 14.6], [-1.23, 4.21, 15.89], [1.23, 9.95, 16.56], [-3.68, 6.87, 16.85], [-1.23, 1.19, 18.2], [-1.23, 6.19, 18.49], [-3.68, 3.86, 19.16], [-3.68, 7.89, 20.44], [-1.23, 2.15, 21.11], [-1.23, 5.22, 21.4], [-3.68, 2.84, 22.75], [-3.68, 5.91, 23.04], [3.66, 8.19, 23.77], [-1.33, 4.03, 25.11], [1.14, 9.93, 25.72], [-3.66, 6.73, 25.91], [-1.42, 1.03, 27.5], [-1.22, 5.82, 27.54], [-4.05, 4.51, 28.91], [-5.25, 9.61, 49.43], [-1.71, 10.24, 49.43], [-3.48, 9.92, 48.27], [-5.93, 11.27, 48.27], [-4.16, 11.59, 47.12], [-2.8, 8.25, 47.14], [-5.24, 4.26, 46.55], [-6.62, 7.55, 46.55], [-8.39, 7.25, 45.38], [-5.93, 5.91, 45.38], [-4.16, 6.22, 44.22], [-7.7, 5.6, 44.21], [-5.27, 9.64, 43.72], [-1.74, 10.25, 43.73], [-3.5, 9.95, 42.56], [-5.96, 11.29, 42.56], [-4.19, 11.6, 41.4], [-2.82, 8.3, 41.4], [-5.27, 4.26, 40.92], [-6.65, 7.56, 40.92], [-8.41, 7.26, 39.76], [-5.96, 5.91, 39.75], [-4.19, 6.22, 38.59], [-7.73, 5.61, 38.59], [-5.27, 9.64, 38.12], [-1.74, 10.25, 38.12], [-3.5, 9.95, 36.96], [-5.96, 11.29, 36.95], [-4.19, 11.6, 35.79], [-2.82, 8.3, 35.79], [-5.44, 4.18, 35.0], [-6.65, 7.55, 35.15], [-8.5, 7.27, 34.13], [-6.02, 5.92, 33.9], [-4.2, 6.25, 32.82], [-7.85, 5.72, 32.8], [-4.18, 9.77, 31.55], [-1.29, 11.85, 30.88], [-2.33, 10.13, 30.2], [-5.65, 11.08, 30.78], [-5.26, 11.66, 28.82], [-7.81, 10.56, 30.66], [-10.16, 12.3, 49.43], [-6.62, 12.93, 49.43], [-8.39, 12.61, 48.27], [-10.84, 13.96, 48.27], [-9.07, 14.28, 47.12], [-7.71, 10.94, 47.14], [-10.15, 6.95, 46.55], [-11.53, 10.24, 46.55], [-13.3, 9.94, 45.38], [-10.84, 8.6, 45.38], [-9.07, 8.91, 44.22], [-12.61, 8.29, 44.21], [-10.19, 12.33, 43.72], [-6.65, 12.94, 43.73], [-8.41, 12.64, 42.56], [-10.87, 13.98, 42.56], [-9.1, 14.29, 41.4], [-7.73, 10.98, 41.4], [-10.19, 6.95, 40.92], [-11.56, 10.25, 40.92], [-13.33, 9.95, 39.76], [-10.87, 8.6, 39.75], [-9.1, 8.91, 38.59], [-12.64, 8.3, 38.59], [-10.19, 12.33, 38.12], [-6.65, 12.94, 38.12], [-8.41, 12.64, 36.96], [-10.87, 13.98, 36.95], [-9.1, 14.29, 35.79], [-7.73, 10.98, 35.79], [-10.21, 6.87, 35.37], [-11.74, 10.15, 35.45], [-13.47, 9.84, 34.24], [-11.0, 8.52, 34.28], [-9.3, 8.95, 33.08], [-12.74, 8.2, 33.07], [-9.76, 12.42, 32.97], [-6.05, 12.71, 32.22], [-8.07, 12.46, 31.64], [-10.53, 13.9, 31.62], [-8.79, 14.08, 30.38], [2.35, 5.15, 30.8], [-0.33, 6.92, 49.43], [3.21, 7.55, 49.43], [1.43, 7.23, 48.27], [-1.02, 8.58, 48.27], [0.75, 8.9, 47.12], [2.11, 5.56, 47.14], [-0.33, 1.57, 46.55], [-1.71, 4.86, 46.55], [-3.47, 4.57, 45.38], [-1.02, 3.22, 45.38], [0.75, 3.53, 44.22], [-2.79, 2.91, 44.21], [-0.36, 6.95, 43.72], [3.17, 7.56, 43.73], [1.41, 7.26, 42.56], [-1.05, 8.6, 42.56], [0.72, 8.91, 41.4], [2.09, 5.61, 41.4], [-0.36, 1.57, 40.92], [-1.74, 4.87, 40.92], [-3.5, 4.57, 39.76], [-1.05, 3.22, 39.75], [0.72, 3.53, 38.59], [-2.82, 2.92, 38.59], [-0.36, 6.95, 38.12], [3.17, 7.56, 38.12], [1.41, 7.26, 36.96], [-1.05, 8.6, 36.95], [0.72, 8.91, 35.79], [2.09, 5.61, 35.79], [-0.55, 1.51, 35.34], [-1.92, 4.8, 35.22], [-3.61, 4.52, 33.94], [-1.18, 3.13, 34.1], [0.63, 3.41, 33.03], [-2.87, 2.87, 32.79], [-0.19, 6.97, 32.46], [3.44, 7.7, 32.33], [1.59, 7.11, 31.37], [-1.07, 8.14, 30.74], [0.97, 8.44, 29.81], [-2.16, 6.87, 29.3]], "largest_force_eV_per_A": 0.033}, "notes_on_the_results": {"warnings": ["The joined cell has next to no gap in r²SCAN, so the offsets depend on how the states there are filled.", "The joined cell has rearranged, moving an atom of Sr in SrCaSi by 2.2 Å and an atom of S in SiS₂ by 2.3 Å, and another search could end elsewhere.", "The crystals have begun to react or mix, and the values include that. These atoms have lost at least half of their shortest bonds to their own crystal, and are bonded to the other: 1 S of SiS₂ (from Si to Sr), 1 Si of SiS₂ (from S to Ca), 1 S of SiS₂ (from Si to Ca) and 1 S of SiS₂ (from Si to Si)."]}, "run_times": ["structure search with the learned potential PET-MAD and D3 (246 atoms): 580 s on 16 vCPUs (AMD EPYC).", "r²SCAN+rVV10 potentials and edges of a bulk crystal in our DFT code, 2 runs (6 to 12 atoms): 4 to 6 s each on 16 vCPUs (AMD EPYC).", "HSE06 band edges of a bulk crystal in our DFT code, 2 runs (6 to 12 atoms): 7 to 9 s each on 16 vCPUs (AMD EPYC).", "r²SCAN+rVV10 relaxation of a slab in our DFT code, 3 runs (120 to 246 atoms): 112 to 3,576 s each on 16 vCPUs (AMD EPYC, Intel Xeon).", "r²SCAN+rVV10 single point of a slab in our DFT code, 3 runs (120 to 246 atoms): 70 to 391 s each on 16 vCPUs (AMD EPYC, Intel Xeon)."]}